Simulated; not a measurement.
{"material": "P4₂/mnm GeO₂(100) on Pm-3m BaSnO₃(100)", "family": "junctions of semiconductors and insulators", "design": {"substrate": "BaSnO3", "film": "GeO2", "fit": 1}, "method": "One abrupt interface between two stoichiometric slabs in vacuum, at 0 K, with the film strained to the substrate. Indices are on the axes of each space group's standard setting. Each crystal was relaxed beforehand in r²SCAN+rVV10 in VASP. The learned potential PET-MAD ranked its faces and endings, and with D3 chose the arrangement, and but for magnetic metals and some other magnets set the film's thinning and inner displacements and each slab's far face, which DFT holds as they are. r²SCAN+rVV10 in our DFT code (PAW, 480 eV, dipole correction) relaxed up to 6 Å on each side of the interface, and the same atoms of each slab alone, for up to three pairs of endings. The values are those of the pair with the highest work of separation less the cost of its two cuts, which is the potential's less what the bare slabs gain in DFT. Band edges are those of the unstrained bulk crystals in HSE06, plus any spin–orbit shift from r²SCAN in VASP, lined up by the atoms' potentials in each slab's middle, and followed to the interface along any field there.", "check_against_measurements": {"summary": "The valence offsets were compared with published measurements on 103 pairs, whatever face was measured, and the conduction offsets on 40, many of them derived from measured gaps. They were 0.91 and 0.93 eV off (root mean square). Half of the valence offsets were within 0.38 eV, but 19 missed by over 1 eV, and the worst by 3.9 eV. Sorted afterwards, those with a face that is said to be made neutral by a partly filled plane, or with a warning of a field, did no better than predicting no change, and those with a gap of over 6 eV were about 1.2 eV off. The work and the dipole are unchecked. About a fifth of the library was added after this comparison: most of its magnets, ordered alloys and semimetals, every crystal of over 24 atoms, and those with Pr, Nd or a noble gas.", "properties": {"valence offset": {"bar": "missed, with a mean error in a change of 0.92 eV, against a bar of 0.35 and 1.76 for predicting no change", "least_change_taken_as_resolved": "0.95 eV"}, "conduction offset": {"bar": "missed, with a mean error in a change of 0.70 eV, against a bar of 0.35 and 1.42 for predicting no change", "least_change_taken_as_resolved": "0.95 eV"}}}, "warnings": ["Nothing tests how far the two crystals would react in time, or whether this interface could be grown. Other faces, endings or oxygen contents can give very different values."], "substrate": {"formula": "BaSnO3", "space_group": "Pm-3m", "lattice_lengths_A": [4.123, 4.123, 4.123], "face": "(100)", "cells_in_the_ending": 1, "outer_planes_before_relaxing": "SnO₂, BaO at 2.1 Å", "on_the_relaxed_bare_face": "each element's outermost atom lies at a depth of 0.0 Å for O, 0.0 Å for Sn and 2.0 Å for Ba", "hse06_gap_eV": 2.58, "r2scan_rvv10_gap_without_spin_orbit_coupling_eV": 1.63, "spin_orbit_coupling_included": true, "bare_ionisation_energy_eV": 6.92, "bare_electron_affinity_eV": 4.33}, "film": {"formula": "GeO2", "space_group": "P4_2/mnm", "lattice_lengths_A": [4.4, 4.4, 2.875], "face": "(100)", "cells_in_the_ending": 1, "outer_planes_before_relaxing": "O, Ge at 0.9 Å, O at 1.7 Å, O at 2.2 Å", "on_the_relaxed_bare_face": "each element's outermost atom lies at a depth of 0.0 Å for O and 1.0 Å for Ge", "note": "The lattice lengths are the unstrained crystal's, and the bare levels the strained film's.", "hse06_gap_eV": 3.75, "r2scan_rvv10_gap_without_spin_orbit_coupling_eV": 2.51, "spin_orbit_coupling_included": true, "bare_ionisation_energy_eV": 9.57, "bare_electron_affinity_eV": 5.82}, "fit": "4 cells of GeO₂(100) on 3 of BaSnO₃(100), with [001] along [011], in 51.0 Å² and 171 atoms; the film is strained by +1.4% and −0.6% in the plane and −0.5% along its normal", "values": {"valence_offset_eV": -0.19, "conduction_offset_eV": 0.97, "work_of_separation_J_per_m2": 1.15, "shortest_distance_across_A": 1.91, "interface_dipole_eV": 2.46, "alignment": "straddling (type I), with the lower conduction edge in BaSnO₃ and the higher valence edge in BaSnO₃"}, "standard_errors": {}, "definitions": {"valence_offset_eV": "The film's valence edge less the substrate's.", "conduction_offset_eV": "The film's conduction edge less the substrate's.", "work_of_separation_J_per_m2": "The energy to part the interface into two relaxed slabs, with the film still strained.", "shortest_distance_across_A": "The shortest distance between an atom of the substrate and one of the film.", "interface_dipole_eV": "How far joining raises the film's levels against the substrate's, from where a common vacuum level puts them."}, "search": ["the learned potential PET-MAD, with D3's dispersion, relaxed 32 placings of 2 pairs of endings, and has a work of separation of 1.05 J/m² for this one", "BaSnO₃ ends, before relaxing and in one cell of its face, in SnO₂, BaO at 2.1 Å", "GeO₂ ends, before relaxing and in one cell of its face, in O, Ge at 0.9 Å, O at 1.7 Å, O at 2.2 Å"], "other_endings": ["in the same DFT with BaSnO₃ ending in BaO, SnO₂ at 2.1 Å, which ranks 0.72 J/m² behind: valence offset −2.86 eV, conduction offset −1.69 eV, dipole +1.78 eV and work of separation 0.43 J/m², with a bare ionisation energy of 4.93 eV for BaSnO₃ and O–Ba nearest across (its joined cell's furthest atom, of O, moved 0.28 Å; less sure, for a field in a slab and charge in r²SCAN's own bands)"], "bonding": "shortest distance across 1.91 Å (Ge–O, the film's atom first); contacts within 1.17 times their covalent radii and 0.7 Å of both atoms' shortest: Ge–O 3.9 per nm² at 1.91 Å, O–Sn 5.9 per nm² at 1.98–2.36 Å", "structure": {"cell_A": [[4.123, 4.123, 0.0], [-8.247, 4.123, 0.0], [0.0, 0.0, 51.2]], "symbols": "Ba O Sn O O Ba O Sn O O Ba O Sn O O Ba O Sn O O Ba O Sn O O Ba O Sn O O Ba O Sn O O Ba O Sn O O Ba O Sn O O Ba O Sn O O Ba O Sn O O Ba O Sn O O Ba O Sn O O Ba O Sn O O Ba O Sn O O O Ge O O Ge O O Ge O O Ge O O Ge O O Ge O O Ge O O Ge O O Ge O O Ge O O Ge O O Ge O O Ge O O Ge O O Ge O O Ge O O Ge O O Ge O O Ge O O Ge O O Ge O O Ge O O Ge O O Ge O O Ge O O Ge O O Ge O O Ge O O Ge O O Ge O O Ge O O Ge O", "substrate_atoms": 75, "positions_from_the_learned_potential_A": [[-4.12, 4.12, 6.93], [-2.06, 6.18, 6.81], [-2.06, 6.18, 8.85], [-4.12, 6.18, 8.87], [-2.06, 4.12, 8.87], [-4.13, 4.12, 10.94], [-2.06, 6.19, 10.92], [-2.06, 6.18, 12.98], [-4.12, 6.18, 12.98], [-2.06, 4.12, 12.98], [-4.12, 4.12, 15.04], [-2.06, 6.18, 15.04], [-2.06, 6.18, 17.1], [-4.12, 6.18, 17.1], [-2.06, 4.12, 17.1], [-4.12, 4.12, 19.16], [-2.06, 6.18, 19.16], [-2.08, 6.21, 21.26], [-4.13, 6.19, 21.2], [-2.07, 4.14, 21.24], [-4.11, 4.11, 23.27], [-2.27, 6.4, 23.41], [-1.92, 6.05, 25.47], [-3.93, 5.99, 26.15], [-2.05, 4.11, 24.92], [-4.12, 8.25, 6.93], [2.06, 2.06, 6.81], [-6.19, 6.18, 8.85], [0.0, 2.06, 8.87], [-6.18, 4.12, 8.87], [-4.13, 8.24, 10.94], [2.06, 2.06, 10.92], [2.06, 2.06, 12.98], [-0.0, 2.06, 12.98], [-6.18, 4.12, 12.98], [0.0, 0.0, 15.04], [2.06, 2.06, 15.04], [2.06, 2.06, 17.1], [-0.0, 2.06, 17.1], [-6.18, 4.12, 17.1], [0.0, 0.0, 19.16], [2.06, 2.06, 19.16], [-6.17, 6.17, 21.21], [0.03, 2.04, 21.23], [-6.19, 4.13, 21.2], [-0.03, 0.03, 23.31], [-6.01, 6.01, 23.43], [1.95, 2.18, 25.4], [-0.04, 2.07, 25.2], [-5.99, 3.94, 26.15], [0.0, 4.12, 6.93], [-2.06, 2.06, 6.81], [-2.06, 2.06, 8.85], [0.0, 6.18, 8.87], [2.06, 4.12, 8.87], [-0.0, 4.12, 10.94], [-2.06, 2.06, 10.92], [-2.06, 2.06, 12.98], [-4.12, 2.06, 12.98], [2.06, 4.12, 12.98], [-0.0, 4.12, 15.04], [-2.06, 2.06, 15.04], [-2.06, 2.06, 17.1], [-4.12, 2.06, 17.1], [2.06, 4.12, 17.1], [-0.0, 4.12, 19.16], [-2.06, 2.06, 19.16], [-2.06, 2.06, 21.19], [-4.14, 2.07, 21.24], [2.08, 4.09, 21.23], [0.0, 4.12, 23.24], [-1.99, 1.99, 23.17], [-2.09, 2.09, 25.18], [-4.11, 2.06, 24.92], [2.06, 4.16, 25.2], [-3.3, 5.37, 44.39], [-3.97, 3.97, 43.43], [-2.18, 4.25, 42.65], [-4.81, 4.82, 42.05], [-4.42, 6.49, 41.23], [-2.96, 2.97, 40.38], [-3.48, 5.55, 39.89], [-3.91, 3.91, 39.04], [-2.29, 4.36, 38.17], [-4.87, 4.88, 37.72], [-4.42, 6.49, 36.85], [-2.95, 2.96, 35.98], [-3.47, 5.53, 35.53], [-3.91, 3.91, 34.66], [-2.29, 4.36, 33.79], [-4.87, 4.88, 33.34], [-4.42, 6.49, 32.47], [-2.99, 2.99, 31.6], [-3.51, 5.58, 31.07], [-3.96, 3.97, 30.23], [-2.28, 4.32, 29.43], [-4.79, 4.8, 28.72], [-4.43, 6.57, 27.9], [-2.65, 2.66, 27.13], [-0.21, 2.27, 44.39], [-0.88, 0.88, 43.43], [0.92, 1.15, 42.65], [-1.72, 1.73, 42.05], [-1.33, 3.4, 41.23], [-3.99, 8.12, 40.38], [-0.38, 2.45, 39.89], [-0.82, 0.82, 39.04], [0.8, 1.27, 38.17], [-1.77, 1.78, 37.72], [-1.33, 3.4, 36.85], [-3.98, 8.11, 35.98], [-0.37, 2.44, 35.53], [-0.82, 0.82, 34.66], [0.8, 1.27, 33.79], [-1.77, 1.78, 33.34], [-1.33, 3.4, 32.47], [-3.98, 8.12, 31.65], [-0.38, 2.46, 31.13], [-0.76, 0.76, 30.29], [0.9, 1.19, 29.52], [-1.7, 1.71, 28.99], [-1.33, 3.42, 28.22], [-0.04, 0.05, 27.43], [-5.36, 3.3, 44.39], [-1.91, 6.03, 43.43], [-4.24, 2.19, 42.65], [-2.75, 6.88, 42.05], [-6.48, 4.43, 41.23], [-0.9, 5.03, 40.38], [-5.54, 3.48, 39.89], [-1.85, 5.98, 39.04], [-4.35, 2.3, 38.17], [-2.8, 6.94, 37.72], [-6.49, 4.43, 36.85], [-0.89, 5.02, 35.98], [-5.53, 3.47, 35.53], [-1.85, 5.98, 34.66], [-4.35, 2.3, 33.79], [-2.8, 6.94, 33.34], [-6.49, 4.43, 32.47], [-0.92, 5.05, 31.59], [-5.57, 3.52, 31.07], [-1.88, 6.01, 30.24], [-4.32, 2.29, 29.43], [-2.67, 6.8, 28.73], [-6.57, 4.44, 27.9], [-0.76, 4.89, 27.21], [1.85, 4.34, 44.39], [1.19, 2.94, 43.43], [2.98, 3.22, 42.65], [0.34, 3.79, 42.05], [0.73, 5.46, 41.23], [-6.05, 6.06, 40.38], [1.68, 4.51, 39.89], [1.25, 2.88, 39.04], [2.86, 3.33, 38.17], [0.29, 3.85, 37.72], [0.73, 5.46, 36.85], [-6.04, 6.05, 35.98], [1.69, 4.5, 35.53], [1.25, 2.88, 34.66], [2.86, 3.33, 33.79], [0.29, 3.85, 33.34], [0.73, 5.46, 32.47], [-6.04, 6.05, 31.67], [1.68, 4.51, 31.13], [1.31, 2.82, 30.32], [2.94, 3.23, 29.52], [0.4, 3.74, 28.9], [0.71, 5.46, 28.22], [2.01, 2.11, 27.38]], "relaxed_positions_A": [[-4.12, 4.12, 6.93], [-2.06, 6.18, 6.81], [-2.06, 6.18, 8.85], [-4.12, 6.18, 8.87], [-2.06, 4.12, 8.87], [-4.13, 4.12, 10.94], [-2.06, 6.19, 10.92], [-2.06, 6.18, 12.98], [-4.12, 6.18, 12.98], [-2.06, 4.12, 12.98], [-4.12, 4.12, 15.04], [-2.06, 6.18, 15.04], [-2.06, 6.18, 17.1], [-4.12, 6.18, 17.1], [-2.06, 4.12, 17.1], [-4.12, 4.12, 19.16], [-2.06, 6.18, 19.16], [-2.08, 6.21, 21.27], [-4.13, 6.19, 21.2], [-2.07, 4.15, 21.24], [-4.11, 4.12, 23.29], [-2.27, 6.4, 23.39], [-1.91, 6.04, 25.49], [-3.91, 5.97, 26.16], [-2.05, 4.11, 24.9], [-4.12, 8.25, 6.93], [2.06, 2.06, 6.81], [-6.19, 6.18, 8.85], [0.0, 2.06, 8.87], [-6.18, 4.12, 8.87], [-4.13, 8.24, 10.94], [2.06, 2.06, 10.92], [2.06, 2.06, 12.98], [0.0, 2.06, 12.98], [-6.18, 4.12, 12.98], [0.0, 0.0, 15.04], [2.06, 2.06, 15.04], [2.06, 2.06, 17.1], [0.0, 2.06, 17.1], [-6.18, 4.12, 17.1], [0.0, 0.0, 19.16], [2.06, 2.06, 19.16], [-6.17, 6.17, 21.21], [0.03, 2.04, 21.22], [-6.19, 4.13, 21.2], [-0.03, 0.03, 23.3], [-6.02, 6.02, 23.42], [1.93, 2.19, 25.39], [-0.04, 2.07, 25.19], [-5.96, 3.92, 26.15], [0.0, 4.12, 6.93], [-2.06, 2.06, 6.81], [-2.06, 2.06, 8.85], [0.0, 6.18, 8.87], [2.06, 4.12, 8.87], [-0.0, 4.12, 10.94], [-2.06, 2.06, 10.92], [-2.06, 2.06, 12.98], [-4.12, 2.06, 12.98], [2.06, 4.12, 12.98], [0.0, 4.12, 15.04], [-2.06, 2.06, 15.04], [-2.06, 2.06, 17.1], [-4.12, 2.06, 17.1], [2.06, 4.12, 17.1], [0.0, 4.12, 19.16], [-2.06, 2.06, 19.16], [-2.06, 2.06, 21.19], [-4.14, 2.07, 21.24], [2.08, 4.09, 21.22], [0.0, 4.12, 23.23], [-1.99, 1.99, 23.16], [-2.09, 2.09, 25.18], [-4.11, 2.05, 24.9], [2.06, 4.17, 25.19], [-3.29, 5.36, 44.38], [-3.96, 3.96, 43.41], [-2.17, 4.24, 42.63], [-4.8, 4.81, 42.03], [-4.42, 6.48, 41.21], [-2.95, 2.96, 40.36], [-3.47, 5.54, 39.87], [-3.9, 3.91, 39.02], [-2.28, 4.35, 38.15], [-4.86, 4.87, 37.7], [-4.42, 6.48, 36.83], [-2.95, 2.95, 35.96], [-3.46, 5.52, 35.51], [-3.9, 3.91, 34.64], [-2.28, 4.35, 33.77], [-4.86, 4.87, 33.32], [-4.42, 6.48, 32.45], [-2.98, 2.99, 31.59], [-3.5, 5.57, 31.06], [-3.96, 3.97, 30.22], [-2.28, 4.32, 29.43], [-4.78, 4.79, 28.71], [-4.42, 6.57, 27.89], [-2.66, 2.67, 27.12], [-0.2, 2.26, 44.38], [-0.87, 0.87, 43.41], [0.92, 1.15, 42.63], [-1.71, 1.72, 42.03], [-1.32, 3.39, 41.21], [-3.99, 8.11, 40.36], [-0.38, 2.44, 39.87], [-0.81, 0.81, 39.02], [0.81, 1.26, 38.15], [-1.77, 1.77, 37.7], [-1.32, 3.39, 36.83], [-3.98, 8.1, 35.96], [-0.37, 2.43, 35.51], [-0.81, 0.81, 34.64], [0.81, 1.26, 33.77], [-1.77, 1.77, 33.32], [-1.32, 3.39, 32.45], [-3.98, 8.11, 31.64], [-0.37, 2.46, 31.12], [-0.75, 0.76, 30.27], [0.91, 1.19, 29.5], [-1.7, 1.71, 28.98], [-1.33, 3.42, 28.21], [-0.03, 0.04, 27.42], [-5.36, 3.3, 44.38], [-1.9, 6.02, 43.41], [-4.23, 2.18, 42.63], [-2.74, 6.87, 42.03], [-6.48, 4.42, 41.21], [-0.89, 5.02, 40.36], [-5.53, 3.47, 39.87], [-1.84, 5.97, 39.02], [-4.34, 2.29, 38.15], [-2.8, 6.93, 37.7], [-6.48, 4.42, 36.83], [-0.88, 5.01, 35.96], [-5.52, 3.46, 35.51], [-1.84, 5.97, 34.64], [-4.34, 2.29, 33.77], [-2.8, 6.93, 33.32], [-6.48, 4.42, 32.45], [-0.92, 5.05, 31.58], [-5.57, 3.51, 31.06], [-1.88, 6.01, 30.23], [-4.31, 2.28, 29.43], [-2.67, 6.8, 28.73], [-6.56, 4.43, 27.89], [-0.78, 4.91, 27.22], [1.86, 4.33, 44.38], [1.19, 2.93, 43.41], [2.98, 3.21, 42.63], [0.35, 3.78, 42.03], [0.74, 5.45, 41.21], [-6.05, 6.05, 40.36], [1.68, 4.5, 39.87], [1.25, 2.87, 39.02], [2.87, 3.32, 38.15], [0.29, 3.84, 37.7], [0.74, 5.45, 36.83], [-6.04, 6.04, 35.96], [1.69, 4.49, 35.51], [1.25, 2.87, 34.64], [2.87, 3.32, 33.77], [0.29, 3.84, 33.32], [0.74, 5.45, 32.45], [-6.04, 6.04, 31.65], [1.68, 4.5, 31.12], [1.32, 2.82, 30.3], [2.95, 3.22, 29.51], [0.4, 3.73, 28.88], [0.71, 5.46, 28.21], [2.02, 2.11, 27.37]], "largest_force_eV_per_A": 0.177}, "run_times": ["structure search with the learned potential PET-MAD and D3 (171 atoms): 491 s on 16 vCPUs (Intel Xeon).", "r²SCAN+rVV10 potentials and edges of a bulk crystal in our DFT code, 2 runs (5 to 6 atoms): 4 to 8 s each on 16 vCPUs (AMD EPYC).", "HSE06 band edges of a bulk crystal in our DFT code, 2 runs (5 to 6 atoms): 5 to 6 s each on 16 vCPUs (AMD EPYC).", "r²SCAN+rVV10 relaxation of a slab in our DFT code, 5 runs (75 to 171 atoms): 41 to 845 s each on 16 vCPUs (AMD EPYC).", "r²SCAN+rVV10 single point of a slab in our DFT code, 5 runs (75 to 171 atoms): 50 to 372 s each on 16 vCPUs (AMD EPYC, Intel Xeon)."]}